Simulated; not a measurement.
{"series": "Adsorption of compounds of W on 4H-SiC(0001), with one H on each top Si atom", "what_changes": "the ligands", "about": "These values are gathered from the members' own records, and the series may have further members that aren't given here. A pair of members is compared in the methods that have both. The methods disagree on it if two put it in opposite orders, each by more than any stated margin, and it's otherwise too close to tell if one is within that margin. Signs are counted likewise. A percentage is null where the mean size is within the margin. Agreement between methods doesn't show that they're right.", "quantities": [{"quantity": "adsorption energy, in eV", "methods_and_checks": ["Plane-wave PAW DFT, with one adsorbate in a periodic slab's cell. A learned potential proposed the poses, r²SCAN+rVV10 relaxed the best, and the other functionals took its lowest structure, which they relaxed again on metals and left as it was elsewhere, so another form may be lower in them. Each value is for the lowest structure found in which the adsorbate stays whole, counted from the clean slab and the free adsorbate, and is negative for binding. A member that reacted in every start, or in effect in its lowest structure, is missing. Reactions weren't searched for and no barrier was calculated, so a member with no remark on a lower product may be only metastable too. Members can also differ in their cell, as each one's coverage shows, and unlike surfaces in their slab's thickness and in how fully they're ended."], "members": [{"member": "WCl5", "note": "1.0 per nm²; no bond to the surface; its class is unchecked against measurements", "r²SCAN+rVV10": -0.36, "rev-vdW-DF2": -0.34, "RPBE-D3": -0.41, "HSE06-D3": -0.57, "ωB97M-V": -0.44}, {"member": "WF6", "note": "1.0 per nm²; no bond to the surface; its class is unchecked against measurements", "r²SCAN+rVV10": -0.22, "rev-vdW-DF2": -0.18, "RPBE-D3": -0.25, "HSE06-D3": -0.32, "ωB97M-V": -0.24}, {"member": "W(CO)6", "note": "1.0 per nm²; no bond to the surface; its class is unchecked against measurements", "r²SCAN+rVV10": -0.3, "rev-vdW-DF2": -0.27, "RPBE-D3": -0.35, "HSE06-D3": -0.45, "ωB97M-V": -0.37}, {"member": "W(NtBu)2(NMe2)2", "note": "0.6 per nm²; no bond to the surface; its class is unchecked against measurements", "r²SCAN+rVV10": -0.63, "rev-vdW-DF2": -0.61, "RPBE-D3": -0.68, "HSE06-D3": -0.86, "ωB97M-V": -0.81}], "agreement": {"margin": 0.05, "all methods": {"on_each_member's_sign": {"agree": 4, "disagree": 0}, "on_each_pair's_order": {"agree": 6, "disagree": 0}}, "rev-vdW-DF2 against r²SCAN+rVV10": {"on_each_member's_sign": {"agree": 4, "disagree": 0}, "on_each_pair's_order": {"agree": 6, "disagree": 0}, "mean_difference": 0.0275, "mean_absolute_difference_as_percent_of_the_mean_size": 7.3, "mean_absolute_difference_in_changes_between_members_as_percent_of_their_mean_size": 5.4}, "RPBE-D3 against r²SCAN+rVV10": {"on_each_member's_sign": {"agree": 4, "disagree": 0}, "on_each_pair's_order": {"agree": 6, "disagree": 0}, "mean_difference": -0.045, "mean_absolute_difference_as_percent_of_the_mean_size": 11.9, "mean_absolute_difference_in_changes_between_members_as_percent_of_their_mean_size": 4.7}, "HSE06-D3 against r²SCAN+rVV10": {"on_each_member's_sign": {"agree": 4, "disagree": 0}, "on_each_pair's_order": {"agree": 6, "disagree": 0}, "mean_difference": -0.172, "mean_absolute_difference_as_percent_of_the_mean_size": 45.7, "mean_absolute_difference_in_changes_between_members_as_percent_of_their_mean_size": 34.9}, "ωB97M-V against r²SCAN+rVV10": {"on_each_member's_sign": {"agree": 4, "disagree": 0}, "on_each_pair's_order": {"agree": 6, "disagree": 0}, "mean_difference": -0.0875, "mean_absolute_difference_as_percent_of_the_mean_size": 23.2, "mean_absolute_difference_in_changes_between_members_as_percent_of_their_mean_size": 38.0}}}]}